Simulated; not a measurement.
{"formula": "Sc2Ir3Si5", "space_group": "Ibam", "property": "plasma frequency and Fermi velocity", "method": {"name": "r²SCAN", "program": "The DFT code and BoltzTraP2 26.3.1", "known_error": "In our tests on 28 metals, its plasma frequencies missed the measured ones by 13% in the median and were mostly too high, most of all in the magnets Fe and FeSn, at 1.7 and 2.6 times the measured."}, "notes": ["BoltzTraP2 interpolated the bands from 832 irreducible k-points. The sums over the Fermi surface are at 300 K, without spin–orbit coupling. The plasma frequency is Drude's, unscreened. All electrons are taken to have one mean free path λ, which isn't calculated. Correlations that make electrons heavier are left out."], "structure": {"cell": {"a": 9.933, "b": 11.097, "c": 5.707}, "sites": [["Sc", "8j", 0.224, 0.3676, 0], ["Ir", "4a", 0, 0, 0.25], ["Ir", "8j", 0.1176, 0.6395, 0], ["Si", "4b", 0.5, 0, 0.25], ["Si", "8g", 0, 0.2268, 0.25], ["Si", "8j", 0.1566, 0.1043, 0]], "relaxed_in": "r²SCAN", "starting_structure": "a guess, made by putting other elements into another crystal's structure, and relaxing or resizing it with learned potentials"}, "values": {"plasma_frequency_eV": 2.47, "rms_fermi_velocity_1e5_m_per_s": 3.31, "resistivity_times_mean_free_path_1e-16_ohm_m2": 28.5, "lowest_plasma_frequency_eV": 2.27, "highest_plasma_frequency_eV": 2.77, "resistivity_times_mean_free_path_along_best_axis_1e-16_ohm_m2": 24.5, "resistivity_times_mean_free_path_along_worst_axis_1e-16_ohm_m2": 33.0}, "ground_state": {"method": "r²SCAN", "program": "dft", "energy_above_hull_meV_per_atom": 20, "magnetic_order": "none"}, "notes_on_the_results": {"notes": ["The plasma frequency is 2.77 eV along c, 2.33 along b and 2.27 along a, with a root mean square of 2.47. On their own k-mesh, these sums have 0.33 states per eV and atom at the Fermi level.", "The resistivity times λ is 24.5 × 10⁻¹⁶ Ω m² along c, 29.5 along b and 33.0 along a, with a harmonic mean of 28.5."]}, "run_times": {"this_property": ["r²SCAN single point with band energies, 7 runs (20 atoms, 144 k-points): from 13 s (bands at 51 k-points) to 55 s (bands at 832 k-points) on 16 vCPUs, summing to 4.8 min.", "BoltzTraP2, band interpolation and Boltzmann transport, 4 runs (20 atoms, 6 bands): from 3 s (51 irreducible k-points) to 5 s (832 irreducible k-points) on 4 vCPUs (AMD EPYC), summing to 14 s.", "Together these used 78 vCPU-minutes."]}}